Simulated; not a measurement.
{"material": "Fm-3m DyH₂(111) on P-3m1 SrZn₂P₂(0001)", "family": "metals on semiconductors and insulators", "design": {"substrate": "SrZn2P2", "film": "DyH2", "fit": 1}, "method": "One abrupt interface between two stoichiometric slabs in vacuum, at 0 K, with the film strained to the substrate. Indices are on the axes of each space group's standard setting. Each crystal was relaxed beforehand in r²SCAN+rVV10 in VASP. The learned potential PET-MAD ranked its faces and endings, and with D3 chose the arrangement, and but for magnetic metals and some other magnets set the film's thinning and inner displacements and each slab's far face, which DFT holds as they are. r²SCAN+rVV10 in our DFT code (PAW, 480 eV, dipole correction) relaxed up to 6 Å on each side of the interface, and the same atoms of each slab alone, for up to three pairs of endings. The values are those of the pair with the highest work of separation less the cost of its two cuts, which is the potential's less what the bare slabs gain in DFT. Band edges are those of the unstrained bulk crystals in HSE06, plus any spin–orbit shift from r²SCAN in VASP, lined up by the atoms' potentials in each slab's middle, and followed to the interface along any field there.", "check_against_measurements": {"summary": "The barriers were compared with published measurements on 249 pairs, whatever face was measured and with a pair's two barriers related by its measured gap, and were 0.45 eV off for electrons and 0.53 for holes (root mean square), with the largest misses on wide gaps. Their differences between two substrates under one metal beat predicting none, though for electrons only narrowly without the gaps of over 5 eV, but those between two metals on one substrate didn't: they were 0.44 eV off against 0.38, though 70% of those measured at 0.2 eV or more had the right sign. The works were compared with those of 62 pairs, mostly from liquid drops on ceramics or glass and then raised by 28% (the median by which the solid metals' calculated surface energies exceed their liquids' measured surface tensions), and were 0.76 J/m² too high on average, most of all on nitrides, SiC and diamond, and their differences were worse than predicting none (1.04 against 0.54 J/m²). The dipole is unchecked. Where two metals' barriers were calculated to differ by 0.65 eV or more, the measured difference was typically a third of that, so a ranking of metals is the calculation's, and may not hold in real contacts. The 25 electron barriers that were calculated at 0.6 eV or less, with 1.5 eV or more for holes, were 0.5 eV too low on average. About a fifth of the library was added after this comparison: most of its magnets, ordered alloys and semimetals, every crystal of over 24 atoms, and those with Pr, Nd or a noble gas. Eleven electron barriers with those metals, seven of them Cr's, were then 0.77 eV off, or 0.43 without Cr on BN, which was 2.2 eV too low. Three more were stopped unfinished.", "properties": {"electron barrier": {"bar": "missed, with an error in a change of substrate of 0.63 eV, against a bar of 0.40 and 1.31 for predicting no change", "least_change_taken_as_resolved": "0.65 eV"}, "hole barrier": {"bar": "missed, with an error in a change of substrate of 0.80 eV, against a bar of 0.40 and 1.71 for predicting no change", "least_change_taken_as_resolved": "0.8 eV"}}, "failed": {"a barrier's change between two metals on one substrate": "an error of 0.44 eV, against a bar of 0.40 and 0.38 for predicting no change", "work of separation": "an error in a change of 1.04 J/m², against a bar of 0.45 and 0.54 for predicting no change"}}, "known_limit": "Against measurements of liquid metals on crystals with a gap, this method's works of separation did worse than predicting no change. They are those of ideal, clean faces, and can be many times the measured ones, above all on diamond, SiC and nitrides. Where our DFT code holds a lanthanide's 4f shell in the core, it uses pslibrary's PAW files with an added f projector. That projector was set by agreement with VASP, so a repeat in VASP isn't wholly independent.", "warnings": ["The 4f electrons of Dy are held in the core, as for a trivalent atom, by pslibrary's PAW files with an added f projector that was set by agreement with VASP.", "Nothing tests how far the two crystals would react in time, or whether this interface could be grown. Other faces, endings or oxygen contents can give very different values."], "caution": "Some of these results are doubtful; see the notes after them.", "substrate": {"formula": "SrZn2P2", "space_group": "P-3m1", "lattice_lengths_A": [4.068, 4.068, 7.079], "face": "(0001)", "cells_in_the_ending": 1, "outer_planes_before_relaxing": "Zn, P at 0.7 Å, Sr at 2.6 Å", "on_the_relaxed_bare_face": "each element's outermost atom lies at a depth of 0.0 Å for Zn, 0.3 Å for P and 2.4 Å for Sr", "hse06_gap_eV": 1.45, "r2scan_rvv10_gap_without_spin_orbit_coupling_eV": 1.05, "spin_orbit_coupling_included": true, "bare_ionisation_energy_eV": 5.01, "bare_electron_affinity_eV": 3.56}, "film": {"formula": "DyH2", "space_group": "Fm-3m", "lattice_lengths_A": [5.168, 5.168, 5.168], "face": "(111)", "cells_in_the_ending": 1, "outer_planes_before_relaxing": "H, Dy at 0.7 Å, H at 1.5 Å, H at 3.0 Å", "on_the_relaxed_bare_face": "each element's outermost atom lies at a depth of 0.0 Å for H and 1.0 Å for Dy", "note": "The lattice lengths are the unstrained crystal's, and the bare levels the strained film's.", "bare_work_function_eV": 3.12}, "fit": "4 cells of DyH₂(111) on 3 of SrZn₂P₂(0001), with [1-10] along [1-100], in 43.0 Å² and 108 atoms; the film is strained by −3.6% and −3.6% in the plane and +1.5% along its normal", "values": {"electron_barrier_eV": 0.23, "hole_barrier_eV": 1.22, "work_of_separation_J_per_m2": 1.03, "shortest_distance_across_A": 1.85, "interface_dipole_eV": -0.67}, "standard_errors": {}, "definitions": {"electron_barrier_eV": "The substrate's conduction edge less the Fermi level.", "hole_barrier_eV": "The Fermi level less the substrate's valence edge.", "work_of_separation_J_per_m2": "The energy to part the interface into two relaxed slabs, with the film still strained.", "shortest_distance_across_A": "The shortest distance between an atom of the substrate and one of the film.", "interface_dipole_eV": "How far joining raises the film's levels against the substrate's, from where a common vacuum level puts them."}, "search": ["the learned potential PET-MAD, with D3's dispersion, relaxed 32 placings, and has a work of separation of 1.30 J/m² for this one", "SrZn₂P₂ ends, before relaxing and in one cell of its face, in Zn, P at 0.7 Å, Sr at 2.6 Å", "DyH₂ ends, before relaxing and in one cell of its face, in H, Dy at 0.7 Å, H at 1.5 Å, H at 3.0 Å", "the potential has no spin, and was given Y in place of Dy"], "other_endings": [], "bonding": "shortest distance across 1.85 Å (H–Zn, the film's atom first); contacts within 1.17 times their covalent radii and 0.7 Å of both atoms' shortest: Dy–Zn 4.7 per nm² at 2.79–3.07 Å, Dy–P 9.3 per nm² at 3.09–3.21 Å", "structure": {"cell_A": [[0.0, 7.046, 0.0], [-6.102, -3.523, 0.0], [0.0, 0.0, 51.84]], "symbols": "Zn P Sr P Zn Zn P Sr P Zn Zn P Sr P Zn Zn P Sr P Zn Zn P Sr P Zn Zn P Sr P Zn Zn P Sr P Zn Zn P Sr P Zn Zn P Sr P Zn Zn P Sr P Zn Zn P Sr P Zn Zn P Sr P Zn H Dy H H Dy H H Dy H H Dy H H Dy H H Dy H H Dy H H Dy H H Dy H H Dy H H Dy H H Dy H H Dy H H Dy H H Dy H H Dy H", "substrate_atoms": 60, "positions_from_the_learned_potential_A": [[-2.04, 1.18, 6.55], [-4.07, 2.35, 6.9], [-4.07, 0.0, 8.97], [-2.03, 1.17, 10.9], [-4.07, 2.35, 11.57], [-2.03, 1.17, 13.41], [-4.07, 2.35, 14.08], [-4.07, 0.0, 16.03], [-2.03, 1.17, 17.98], [-4.07, 2.35, 18.65], [-2.03, 1.17, 20.49], [-4.07, 2.35, 21.16], [-4.07, 0.0, 23.11], [-2.03, 1.17, 25.06], [-4.07, 2.35, 25.73], [-2.03, 1.17, 27.57], [-4.07, 2.36, 28.25], [-4.07, 0.05, 30.14], [-2.01, 1.1, 32.58], [-3.97, 2.52, 32.77], [-4.07, -2.35, 6.55], [-0.0, 2.35, 6.9], [-0.0, 0.0, 8.97], [-4.07, -2.35, 10.9], [-0.0, 2.35, 11.57], [-4.07, -2.35, 13.41], [-0.0, 2.35, 14.08], [0.0, 0.0, 16.03], [-4.07, -2.35, 17.98], [-0.0, 2.35, 18.65], [-4.07, -2.35, 20.49], [-0.0, 2.35, 21.16], [0.0, 0.0, 23.11], [-4.07, -2.35, 25.06], [-0.0, 2.35, 25.73], [-4.07, -2.35, 27.57], [-6.1, -1.18, 28.25], [-0.03, 7.02, 30.14], [-4.12, -2.34, 31.95], [-6.02, -1.13, 32.65], [-0.0, 4.7, 6.55], [-2.04, -1.17, 6.9], [-2.04, 3.52, 8.97], [-0.0, 4.7, 10.9], [-2.03, 5.87, 11.57], [-0.0, 4.7, 13.41], [-2.03, 5.87, 14.08], [-2.03, 3.52, 16.03], [-0.0, 4.7, 17.98], [-2.03, 5.87, 18.65], [-0.0, 4.7, 20.49], [-2.03, 5.87, 21.16], [-2.03, 3.52, 23.11], [-0.0, 4.7, 25.06], [-2.03, 5.87, 25.73], [-0.0, 4.7, 27.57], [-2.04, 5.86, 28.25], [-2.01, 3.49, 30.14], [-6.05, 1.21, 32.23], [-2.11, 5.68, 32.59], [-3.59, 2.88, 45.29], [-4.61, 1.11, 44.3], [-2.58, 1.11, 43.55], [-4.61, 1.11, 42.11], [-2.58, 1.11, 41.28], [-3.6, 2.87, 40.47], [-2.58, 1.1, 39.02], [-3.6, 2.87, 38.24], [-4.62, 1.1, 37.38], [-3.63, 2.89, 36.03], [-4.64, 1.07, 35.14], [-2.63, 1.12, 35.85], [-3.59, -0.65, 45.29], [-4.61, -2.41, 44.3], [-2.58, 4.63, 43.55], [-4.61, -2.41, 42.11], [-2.58, 4.63, 41.28], [-3.6, -0.65, 40.47], [-2.58, 4.63, 39.03], [-3.61, -0.67, 38.25], [-4.6, -2.42, 37.4], [-3.63, -0.71, 35.97], [-4.52, -2.46, 35.08], [-2.44, 4.78, 34.41], [-0.54, 4.64, 45.29], [-1.56, 2.87, 44.3], [-5.63, -0.65, 43.55], [-1.56, 2.87, 42.11], [-5.63, -0.65, 41.28], [-0.55, 4.63, 40.47], [-5.63, -0.65, 39.03], [-0.55, 4.62, 38.24], [-1.57, 2.86, 37.37], [-0.57, 4.58, 35.96], [-1.64, 2.83, 35.14], [-5.67, -0.77, 34.45], [-0.54, 1.11, 45.29], [-1.56, -0.65, 44.3], [-5.63, 2.87, 43.55], [-1.56, -0.65, 42.11], [-5.63, 2.87, 41.28], [-0.55, 1.11, 40.47], [-5.63, 2.86, 39.03], [-0.52, 1.12, 38.25], [-1.56, -0.63, 37.46], [-0.43, 1.17, 35.99], [-1.52, -0.58, 35.31], [-5.64, 2.88, 34.67]], "relaxed_positions_A": [[-2.04, 1.18, 6.55], [-4.07, 2.35, 6.9], [-4.07, 0.0, 8.97], [-2.03, 1.17, 10.9], [-4.07, 2.35, 11.57], [-2.03, 1.17, 13.41], [-4.07, 2.35, 14.08], [-4.07, 0.0, 16.03], [-2.03, 1.17, 17.98], [-4.07, 2.35, 18.65], [-2.03, 1.17, 20.49], [-4.07, 2.35, 21.16], [-4.07, 0.0, 23.11], [-2.03, 1.17, 25.06], [-4.07, 2.35, 25.73], [-2.03, 1.17, 27.57], [-4.07, 2.35, 28.23], [-4.07, 0.06, 30.19], [-2.01, 1.1, 32.61], [-3.96, 2.55, 32.83], [-4.07, -2.35, 6.55], [-0.0, 2.35, 6.9], [-0.0, 0.0, 8.97], [-4.07, -2.35, 10.9], [0.0, 2.35, 11.57], [-4.07, -2.35, 13.41], [0.0, 2.35, 14.08], [0.0, 0.0, 16.03], [-4.07, -2.35, 17.98], [0.0, 2.35, 18.65], [-4.07, -2.35, 20.49], [0.0, 2.35, 21.16], [0.0, 0.0, 23.11], [-4.07, -2.35, 25.06], [0.0, 2.35, 25.73], [-4.07, -2.35, 27.57], [-6.1, -1.18, 28.24], [-0.04, 7.01, 30.17], [-4.14, -2.35, 31.93], [-6.03, -1.16, 32.65], [-0.0, 4.7, 6.55], [-2.04, -1.17, 6.9], [-2.04, 3.52, 8.97], [-0.0, 4.7, 10.9], [-2.03, 5.87, 11.57], [0.0, 4.7, 13.41], [-2.03, 5.87, 14.08], [-2.03, 3.52, 16.03], [0.0, 4.7, 17.98], [-2.03, 5.87, 18.65], [0.0, 4.7, 20.49], [-2.03, 5.87, 21.16], [-2.03, 3.52, 23.11], [0.0, 4.7, 25.06], [-2.03, 5.87, 25.73], [0.0, 4.7, 27.57], [-2.05, 5.86, 28.24], [-2.01, 3.49, 30.18], [-6.08, 1.19, 32.27], [-2.16, 5.67, 32.66], [-3.58, 2.88, 45.22], [-4.6, 1.11, 44.24], [-2.57, 1.11, 43.49], [-4.6, 1.11, 42.05], [-2.57, 1.11, 41.21], [-3.59, 2.87, 40.41], [-2.57, 1.11, 38.98], [-3.61, 2.89, 38.21], [-4.61, 1.1, 37.34], [-3.63, 2.89, 36.01], [-4.61, 1.09, 35.11], [-2.6, 1.15, 35.84], [-3.58, -0.64, 45.22], [-4.6, -2.41, 44.24], [-2.57, 4.64, 43.49], [-4.6, -2.41, 42.05], [-2.57, 4.63, 41.21], [-3.59, -0.65, 40.41], [-2.57, 4.63, 39.0], [-3.6, -0.67, 38.23], [-4.6, -2.41, 37.35], [-3.6, -0.7, 35.93], [-4.47, -2.46, 35.08], [-2.41, 4.8, 34.39], [-0.53, 4.64, 45.22], [-1.55, 2.87, 44.24], [-5.62, -0.65, 43.49], [-1.55, 2.88, 42.05], [-5.62, -0.65, 41.21], [-0.54, 4.64, 40.41], [-5.62, -0.63, 38.99], [-0.54, 4.62, 38.21], [-1.54, 2.86, 37.33], [-0.52, 4.6, 35.95], [-1.62, 2.86, 35.11], [-5.65, -0.78, 34.42], [-0.53, 1.12, 45.22], [-1.55, -0.65, 44.24], [-5.62, 2.88, 43.49], [-1.55, -0.65, 42.05], [-5.62, 2.87, 41.21], [-0.54, 1.11, 40.41], [-5.63, 2.86, 38.99], [-0.5, 1.13, 38.24], [-1.55, -0.63, 37.43], [-0.4, 1.21, 35.96], [-1.48, -0.56, 35.31], [-5.6, 2.9, 34.64]], "largest_force_eV_per_A": 0.025}, "notes_on_the_results": {"warnings": ["The joined cell has rearranged, moving an atom of H in DyH₂ by 1.5 Å, and another search could end elsewhere."]}, "run_times": ["structure search with the learned potential PET-MAD and D3 (108 atoms): 222 s on 16 vCPUs (AMD EPYC).", "r²SCAN+rVV10 potentials and edges of a bulk crystal in our DFT code (5 atoms): 5 s on 16 vCPUs (AMD EPYC).", "HSE06 band edges of a bulk crystal in our DFT code (5 atoms): 10 s on 16 vCPUs (Intel Xeon).", "r²SCAN+rVV10 relaxation of a slab in our DFT code, 3 runs (48 to 108 atoms): 38 to 398 s each on 16 vCPUs (AMD EPYC, Intel Xeon).", "r²SCAN+rVV10 single point of a slab in our DFT code, 3 runs (48 to 108 atoms): 38 to 353 s each on 16 vCPUs (Intel Xeon)."]}